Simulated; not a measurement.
{"property": "segregation of a dopant, solute or vacancy to a planar fault", "host": "RuAl", "host_structure": "B2", "fault": "antiphase boundary on (1 1 0), with a shift of 1/2[1 -1 1]", "guest": "Mo on a site of Al", "series": ["Guests on sites of Al at the antiphase boundary on (1 1 0), with a shift of 1/2[1 -1 1] in B2 RuAl"], "definition": "A segregation energy is that of the cell with the guest at a site, less that with it at the reference, 11.6 Å from the fault's middle. A negative one means that the fault binds the guest. As the clean fault relaxed, its two sides moved 0.6 Å sideways from the ideal structure's.", "method": "r²SCAN, with plane waves and PAW, in a fixed periodic cell of 132 sites, in which the faults lie 23 Å apart and the guest 8.4 Å from its images. The learned potential PET-MAD, which knows no charge, relaxed 15 starts, with the guest or its neighbours pushed off each site. r²SCAN relaxed every atom, from each ideal site, keeping each start's symmetry. The plane waves faded out smoothly about a cutoff of 450 eV, with Gaussian smearing of 0.2 eV, and energies are taken to zero width. It was relaxed on 3×3×1 k-points, and its energy is on 9×8×2. The DFT code's search for lower electronic states ran on each final structure, on the coarser mesh, and included magnetic ones. PBEsol and RPBE repeated the main sites as single points on r²SCAN's structures, at 360 and 360 eV. The structures were scaled by 0.998 for PBEsol and 1.013 for RPBE, which brings the pure host to that functional's own volume. There is no spin–orbit coupling, and no vibration or temperature. Neighbours are listed out to 3.15 Å, or to 1.22 times the nearest one's distance if that is more.", "known_errors": "These segregation energies haven't been checked against measurements. Wider or longer cells, or denser k-meshes, moved the energies of ten substitutional solutes in nonmagnetic elemental metals by 0.005 eV (5%) on average, and at most by 0.02. Larger cells weren't tried in compounds. A search with three times the starts and no symmetry changed one of 13 cases drawn at random, none of them an interstitial, by over 0.01 eV. That was Ni in TiN, by 0.06, which can leave its site in several directions. A metal's expansion is an estimate, corrected by the finer mesh's stress and a guessed stiffness, and can differ by 0.05 Å from its relaxed structure's.", "segregation_energy_on_the_site_nearest_the_fault's_middle_eV": {"r2SCAN": 0.13, "PBEsol": 0.067, "RPBE": 0.087}, "agreement": "The methods agree on the sign. They span 0.063, or 67% of their mean size.", "lowest_site_near_the_fault": {"height_ang": -5.28, "segregation_energy_eV": {"r2SCAN": 0.021, "PBEsol": 0.024, "RPBE": 0.026}}, "sites": [{"height_ang": -1.13, "segregation_energy_eV": {"r2SCAN": 0.13, "PBEsol": 0.067, "RPBE": 0.087}, "r2SCAN": {"without_the_guest": {"neighbours_ang": "2 Ru at 2.525, 2 Ru at 2.578, 2 Ru at 2.598, 1 Ru at 2.761, 2 Al at 2.876, 1 Al at 2.922, 1 Al at 2.974, 2 Al at 2.983"}, "neighbours_ang": "2 Ru at 2.541, 2 Ru at 2.553, 2 Ru at 2.611, 1 Ru at 2.787, 1 Al at 2.848, 1 Al at 2.855, 1 Al at 2.979, 2 Al at 3.001, 1 Al at 3.050", "move_off_the_site_ang": 0.07, "bader_charge_e": 0.69, "segregation_on_the_coarser_mesh_eV": 0.162}}, {"height_ang": -3.19, "segregation_energy_eV": {"r2SCAN": 0.25, "PBEsol": 0.228, "RPBE": 0.217}, "r2SCAN": {"without_the_guest": {"neighbours_ang": "2 Ru at 2.574, 4 Ru at 2.583, 2 Ru at 2.670, 1 Al at 2.922, 1 Al at 2.965, 2 Al at 2.976, 2 Al at 2.983"}, "neighbours_ang": "2 Ru at 2.527, 3 Ru at 2.589, 1 Ru at 2.592, 1 Ru at 2.735, 1 Ru at 2.743, 2 Al at 2.960, 3 Al at 3.002, 1 Al at 3.035", "move_off_the_site_ang": 0.08, "segregation_on_the_coarser_mesh_eV": 0.275}}, {"height_ang": -5.28, "segregation_energy_eV": {"r2SCAN": 0.021, "PBEsol": 0.024, "RPBE": 0.026}, "r2SCAN": {"without_the_guest": {"neighbours_ang": "4 Ru at 2.583, 4 Ru at 2.588, 1 Al at 2.965, 2 Al at 2.979, 3 Al at 2.984"}, "neighbours_ang": "2 Ru at 2.578, 4 Ru at 2.587, 2 Ru at 2.625, 2 Al at 2.986, 2 Al at 2.997, 1 Al at 3.011, 1 Al at 3.017", "move_off_the_site_ang": 0.03, "segregation_on_the_coarser_mesh_eV": 0.01}}, {"height_ang": -9.5, "segregation_energy_eV": {"r2SCAN": -0.004}, "r2SCAN": {"without_the_guest": {"neighbours_ang": "8 Ru at 2.583, 4 Al at 2.983, 2 Al at 2.987"}, "neighbours_ang": "5 Ru at 2.591, 3 Ru at 2.596, 2 Al at 2.996, 4 Al at 3.005", "move_off_the_site_ang": 0.0, "segregation_on_the_coarser_mesh_eV": -0.01}}, {"height_ang": -11.61, "role": "the reference", "stands_at_eV": 0.0, "r2SCAN": {"without_the_guest": {"neighbours_ang": "8 Ru at 2.584, 6 Al at 2.982"}, "neighbours_ang": "6 Ru at 2.592, 2 Ru at 2.597, 2 Al at 2.995, 4 Al at 3.002", "move_off_the_site_ang": 0.0}}], "relaxation_volume_at_the_reference_from_the_cell's_pressure_r2SCAN_ang3": 3.2, "clean_fault_r2SCAN": {"energy_mJ_per_m2": 610, "expansion_along_the_normal_ang": 0.17, "volume_for_each_site_ang3": 13.37}, "perfect_crystal_r2SCAN": {"space_group": "Pm-3m (221)", "unstrained_cell_to_which_the_indices_refer": {"a_ang": 2.983, "b_ang": 2.983, "c_ang": 2.983, "alpha": 90.0, "beta": 90.0, "gamma": 90.0}, "bulk_modulus_at_fixed_shape_and_sites_GPa": 220}, "structures_r2SCAN": {"about": "The atoms are those nearest the guest, in Å from it, with z along the fault's normal.", "cell_ang": [[0.0, 8.438, 0.0], [-8.95, 0.0, 0.0], [-1.492, 0.559, 23.374]], "at_a_height_of_-1.13_ang": ["Mo 0.000 0.000 0.000", "Ru 1.479 -0.061 -2.064", "Ru -1.484 -0.062 -2.064", "Ru -1.505 2.060 0.079", "Ru 1.507 2.059 0.077", "Ru 1.488 -2.141 0.115", "Ru -1.491 -2.142 0.113", "Ru -0.007 -1.647 2.249", "Al 1.492 0.426 2.388", "Al -1.506 0.426 2.388", "Al -0.003 2.069 -2.143", "Al 3.001 -0.037 -0.028", "Al -3.001 -0.035 -0.027", "Al -0.002 -2.200 -2.112", "Ru -0.006 2.524 2.190", "Ru 2.980 -1.675 2.218", "Ru -2.995 -1.675 2.217", "Al 0.001 4.193 -0.031", "Al 3.002 2.045 -2.130", "Al -3.004 2.044 -2.129", "Al -0.002 -0.063 -4.217", "Al 2.988 -2.177 -2.113", "Al -2.991 -2.178 -2.114", "Ru -0.006 0.452 4.422", "Ru 2.969 2.555 2.193", "Ru -2.986 2.554 2.193", "Al 1.468 -3.785 2.364", "Al -1.484 -3.786 2.365"], "at_the_reference": ["Mo 0.000 0.000 0.000", "Ru 1.498 2.114 0.001", "Ru -1.498 -2.114 -0.001", "Ru 1.499 -2.114 -0.001", "Ru -1.499 2.114 0.001", "Ru -1.495 -0.002 2.119", "Ru 1.495 0.002 -2.119", "Ru 1.500 -0.002 2.120", "Ru -1.500 0.002 -2.120", "Al 2.995 -0.001 0.001", "Al -2.995 0.001 -0.001", "Al -0.002 -2.125 -2.121", "Al 0.002 2.125 2.121", "Al 0.002 -2.127 2.120", "Al -0.002 2.127 -2.120", "Al 0.000 4.219 0.000", "Al 2.992 -2.113 -2.115", "Al 2.990 2.115 -2.115", "Al -2.990 -2.115 2.115", "Al -2.992 2.113 2.115", "Al 2.994 -2.115 2.115", "Al 2.995 2.112 2.116", "Al -2.995 -2.112 -2.116", "Al -2.994 2.115 -2.115", "Al 0.002 -0.001 4.235", "Al -0.002 0.001 -4.235"]}, "run_times": ["r²SCAN relaxation of the perfect crystal, in the DFT code (2 atoms): 15 s on 8 vCPUs (AMD EPYC).", "a search of a boundary's structures on the learned potential PET-MAD (22 atoms): 35 s on 16 vCPUs (Intel Xeon).", "r²SCAN relaxation of a fault, with single points of it and of the perfect crystal, in the DFT code (22 atoms): 581 s on 16 vCPUs (AMD EPYC).", "a search of a guest's sites and forms on the learned potential PET-MAD (132 atoms): 49 s on 16 vCPUs (AMD EPYC).", "r²SCAN runs of the wide cell without a guest, in the DFT code, 2 runs (132 atoms): 436 to 456 s each on 16 vCPUs (AMD EPYC, Intel Xeon).", "r²SCAN relaxation and single point of a guest at one site, in the DFT code, 5 runs (132 atoms): 1,114 to 2,452 s each on 16 vCPUs (AMD EPYC, Intel Xeon).", "PBEsol search for the perfect crystal's volume, in the DFT code (2 atoms): 6 s on 8 vCPUs (AMD EPYC).", "PBEsol single points on r²SCAN's structures, in the DFT code, 4 runs (132 atoms): 443 to 641 s each on 16 vCPUs (AMD EPYC, Intel Xeon).", "RPBE search for the perfect crystal's volume, in the DFT code (2 atoms): 9 s on 8 vCPUs (AMD EPYC).", "RPBE single points on r²SCAN's structures, in the DFT code, 4 runs (132 atoms): 471 to 645 s each on 16 vCPUs (AMD EPYC, Intel Xeon)."]}